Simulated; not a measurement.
{"formula": "La2GeAt2", "space_group": "P-3m1", "property": "band gap", "method": {"name": "HSE06, without phonons or spin–orbit coupling, but for the values that name the coupling", "program": "dft", "known_error": "We have no test against measurement on compounds of Po or At, and in our tests on 56 of Tl, Pb or Bi, HSE06 without spin–orbit coupling missed the measured gap by 0.5 eV on average, and was usually too wide."}, "notes": ["The change that spin–orbit coupling makes to the gap is from HSE06 made self-consistent with it.", "The gap with the coupling is the one to compare with measurement.", "In our tests on 16 gaps under 4 eV, HSE06 with the coupling was 0.2 eV narrower than measured on average, and it can be 1 eV narrower in an ionic crystal.", "The remaining notes are on the crystal's structure and ground state.", "Nearly all the compounds of At from which the hull is built are copies of like elements' compounds, so a missing competing phase is likelier than usual.", "Spin–orbit coupling, left out unless a result names it, is strong in At. In our r²SCAN tests it raised four astatides' formation energies by 0.2 eV per At atom, lowered KAtF₄'s by as much, and narrowed the astatides' gaps by up to 0.9 eV.", "The ground state's two gaps alone don't show whether spin–orbit coupling has inverted the bands."], "caution": "Some of these results are doubtful; see the notes after them.", "values": {"band_gap_eV": 0.63, "gap_type": "indirect", "valence_top_at": "Γ", "conduction_bottom_at": "M", "least_direct_gap_eV": 0.74, "least_direct_gap_at": "M", "band_gap_with_spin_orbit_eV": 0.33, "least_direct_gap_with_spin_orbit_eV": 0.66}, "structure": {"cell": {"a": 4.492, "c": 11.165}, "sites": [["La", "2d", "1/3", "2/3", 0.1496], ["Ge", "1a", 0, 0, 0], ["At", "2d", "1/3", "2/3", 0.6549]], "relaxed_in": "r²SCAN+rVV10", "starting_structure": "a guess, made by putting other elements into another crystal's structure, with its cell estimated from like compounds, by learned potentials and a fit to DFT's volumes"}, "ground_state": {"method": "r²SCAN+rVV10", "program": "dft", "energy_above_hull_meV_per_atom": 0, "band_gap_eV": 0.53, "band_gap_with_spin_orbit_eV": 0.28, "magnetic_order": "none"}, "notes_on_the_results": {"notes": ["In so narrow a gap the coupling may have inverted the bands, which this calculation doesn't check."]}, "run_times": {"this_property": ["HSE06 single point (5 atoms, 72 k-points): 17 s on 16 vCPUs (Intel Xeon).", "HSE06+SOC single point (5 atoms, 72 k-points): 2.6 min on 16 vCPUs (AMD EPYC).", "HSE06+SOC single point with band energies (5 atoms, 72 k-points, bands at 5 k-points): 7.7 min on 16 vCPUs (AMD EPYC).", "Together these used 2.8 vCPU-hours."]}}